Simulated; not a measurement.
{"material": "Fm-3m HfO₂(111) on F-43m InSb(111)A", "family": "junctions of semiconductors and insulators", "design": {"substrate": "InSb", "film": "HfO2 Fm-3m", "fit": 1}, "method": "One abrupt interface between two stoichiometric slabs in vacuum, at 0 K, with the film strained to the substrate. Indices are on the axes of each space group's standard setting. Each crystal was relaxed beforehand in r²SCAN+rVV10 in VASP. The learned potential PET-MAD ranked its faces and endings, and with D3 chose the arrangement, and but for magnetic metals and some other magnets set the film's thinning and inner displacements and each slab's far face, which DFT holds as they are. r²SCAN+rVV10 in our DFT code (PAW, 480 eV, dipole correction) relaxed up to 6 Å on each side of the interface, and the same atoms of each slab alone, for up to three pairs of endings. The values are those of the pair with the highest work of separation less the cost of its two cuts, which is the potential's less what the bare slabs gain in DFT. Band edges are those of the unstrained bulk crystals in HSE06, plus any spin–orbit shift, lined up by the atoms' potentials in each slab's middle, and followed to the interface along any field there. The spin–orbit shifts of InSb are HSE06's own, on that build. They're how far the whole zone's edges move, against the mean potential, when the coupling is turned on. The spin–orbit shifts of HfO₂ are from r²SCAN in VASP. A bare slab's levels follow its field only until a band edge reaches the Fermi level, but the dipole follows it all the way, as the joined cell's levels do.", "check_against_measurements": {"summary": "The valence offsets were compared with published measurements on 103 pairs, whatever face was measured, and the conduction offsets on 40, many of them derived from measured gaps. They were 0.91 and 0.93 eV off (root mean square). Half of the valence offsets were within 0.38 eV, but 19 missed by over 1 eV, and the worst by 3.9 eV. Sorted afterwards, those with a face that is said to be made neutral by a partly filled plane, or with a warning of a field, did no better than predicting no change, and those with a gap of over 6 eV were about 1.2 eV off. The work and the dipole are unchecked. About a fifth of the library was added after this comparison: most of its magnets, ordered alloys and semimetals, every crystal of over 24 atoms, and those with Pr, Nd or a noble gas.", "properties": {"valence offset": {"bar": "missed, with a mean error in a change of 0.92 eV, against a bar of 0.35 and 1.76 for predicting no change", "least_change_taken_as_resolved": "0.95 eV"}, "conduction offset": {"bar": "missed, with a mean error in a change of 0.70 eV, against a bar of 0.35 and 1.42 for predicting no change", "least_change_taken_as_resolved": "0.95 eV"}}}, "known_limit": "Our DFT code often warns that a k-mesh, which is shifted off Γ, lacks the crystal's symmetry. For 107 bulk crystals with that warning, the HSE06 gaps were within 0.1 eV of VASP's. Its effect on the slabs is untested.", "warnings": ["Nothing tests how far the two crystals would react in time, or whether this interface could be grown. Other faces, endings or oxygen contents can give very different values."], "caution": "Some of these results are doubtful; see the notes after them.", "substrate": {"formula": "InSb", "space_group": "F-43m", "lattice_lengths_A": [6.528, 6.528, 6.528], "face": "(111)A", "cells_in_the_ending": 4, "outer_planes_before_relaxing": "In₃, Sb₄ at 0.9 Å", "on_the_relaxed_bare_face": "each element's outermost atom lies at a depth of 0.0 Å for In and 0.0 Å for Sb", "hse06_gap_eV": 0.06, "r2scan_rvv10_gap_without_spin_orbit_coupling_eV": 0.09, "spin_orbit_coupling_included": true, "bare_ionisation_energy_eV": null, "bare_electron_affinity_eV": null}, "film": {"formula": "HfO2", "space_group": "Fm-3m", "lattice_lengths_A": [5.038, 5.038, 5.038], "face": "(111)", "cells_in_the_ending": 1, "outer_planes_before_relaxing": "O, Hf at 0.7 Å, O at 1.5 Å, O at 2.9 Å", "on_the_relaxed_bare_face": "each element's outermost atom lies at a depth of 0.0 Å for O and 0.8 Å for Hf", "note": "The lattice lengths are the unstrained crystal's, and the bare levels the strained film's.", "hse06_gap_eV": 5.43, "r2scan_rvv10_gap_without_spin_orbit_coupling_eV": 4.29, "spin_orbit_coupling_included": true, "bare_ionisation_energy_eV": 7.99, "bare_electron_affinity_eV": 2.56}, "fit": "7 cells of HfO₂(111) on 4 of InSb(111)A, with [12-3] along [10-1], in 73.8 Å² and 195 atoms; the film is strained by −2.1% and −2.1% in the plane and +2.7% along its normal", "values": {"valence_offset_eV": -4.19, "conduction_offset_eV": 1.18, "work_of_separation_J_per_m2": 0.37, "shortest_distance_across_A": 2.81, "interface_dipole_eV": -0.48, "alignment": "straddling (type I), with the lower conduction edge in InSb and the higher valence edge in InSb"}, "standard_errors": {}, "definitions": {"valence_offset_eV": "The film's valence edge less the substrate's.", "conduction_offset_eV": "The film's conduction edge less the substrate's.", "work_of_separation_J_per_m2": "The energy to part the interface into two relaxed slabs, with the film still strained.", "shortest_distance_across_A": "The shortest distance between an atom of the substrate and one of the film.", "interface_dipole_eV": "How far joining raises the film's levels against the substrate's, from where a common vacuum level puts them."}, "search": ["the learned potential PET-MAD, with D3's dispersion, relaxed 32 placings of 2 pairs of endings, and has a work of separation of 0.56 J/m² for this one", "InSb(111)A is made neutral by a partly filled outer plane, and ends, before relaxing and in 4 cells of its face, in In₃, Sb₄ at 0.9 Å", "HfO₂ ends, before relaxing and in one cell of its face, in O, Hf at 0.7 Å, O at 1.5 Å, O at 2.9 Å"], "other_endings": ["in the same DFT with InSb ending in Sb, In₄ at 2.8 Å, which ranks 0.22 J/m² behind: valence offset −2.35 eV, conduction offset +3.02 eV, dipole +0.94 eV and work of separation 0.23 J/m², with a bare ionisation energy of 4.65 eV for InSb and Hf–Sb nearest across (its joined cell's furthest atom, of Sb, moved 2.87 Å; less sure, for a rearranged joined cell and a rearranged bare slab)"], "bonding": "shortest distance across 2.81 Å (O–In, the film's atom first); contacts within 1.17 times their covalent radii and 0.7 Å of both atoms' shortest: none", "structure": {"cell_A": [[9.231, 0.0, 0.0], [-4.616, 7.995, 0.0], [0.0, 0.0, 57.6]], "symbols": "In Sb Sb Sb Sb In In In In Sb Sb Sb Sb In In In In Sb Sb Sb Sb In In In In Sb Sb Sb Sb In In In In Sb Sb Sb Sb In In In In Sb Sb Sb Sb In In In O Hf O O Hf O O Hf O O Hf O O Hf O O Hf O O Hf O O Hf O O Hf O O Hf O O Hf O O Hf O O Hf O O Hf O O Hf O O Hf O O Hf O O Hf O O Hf O O Hf O O Hf O O Hf O O Hf O O Hf O O Hf O O Hf O O Hf O O Hf O O Hf O O Hf O O Hf O O Hf O O Hf O O Hf O O Hf O O Hf O O Hf O O Hf O O Hf O O Hf O O Hf O O Hf O O Hf O O Hf O O Hf O O Hf O O Hf O O Hf O O Hf O", "substrate_atoms": 48, "positions_from_the_learned_potential_A": [[9.19, 0.01, 6.78], [4.62, 7.98, 9.72], [-2.29, 3.99, 9.32], [0.0, 7.96, 9.32], [2.29, 4.0, 9.32], [2.42, 1.38, 10.38], [-0.0, 5.32, 10.37], [6.81, 1.38, 10.38], [4.62, 5.19, 10.38], [2.31, 1.33, 13.23], [0.0, 5.33, 13.23], [6.92, 1.33, 13.23], [4.62, 5.33, 13.23], [4.62, 2.66, 14.17], [2.31, 6.66, 14.17], [0.0, 2.66, 14.17], [-2.31, 6.66, 14.17], [4.62, 2.66, 17.0], [2.31, 6.66, 17.0], [0.0, 2.66, 17.0], [-2.31, 6.66, 17.0], [-2.31, 4.0, 17.94], [-4.62, 7.99, 17.94], [2.31, 4.0, 17.94], [0.0, 7.99, 17.94], [-2.31, 4.0, 20.77], [-4.62, 7.99, 20.77], [2.31, 4.0, 20.77], [0.0, 7.99, 20.77], [-0.0, 5.33, 21.71], [2.31, 1.33, 21.71], [4.62, 5.33, 21.71], [6.92, 1.33, 21.71], [-0.01, 5.33, 24.52], [2.32, 1.3, 24.51], [4.56, 5.34, 24.5], [6.95, 1.38, 24.5], [2.27, 6.71, 25.51], [4.61, 2.67, 25.46], [-2.34, 6.62, 25.51], [0.05, 2.67, 25.52], [2.52, 7.0, 28.29], [4.61, 2.67, 28.27], [-2.71, 6.7, 28.29], [0.17, 2.32, 28.3], [-2.05, 3.95, 28.76], [-0.19, 7.8, 28.77], [2.21, 4.26, 28.76], [5.27, 0.76, 50.82], [6.58, 2.28, 49.98], [4.61, 2.67, 49.21], [6.59, 2.28, 47.8], [4.6, 2.66, 47.03], [5.27, 0.76, 46.27], [4.61, 2.67, 44.8], [5.27, 0.76, 44.04], [6.58, 2.29, 43.27], [5.27, 0.76, 41.81], [6.58, 2.29, 41.05], [4.61, 2.67, 40.29], [6.58, 2.29, 38.83], [4.61, 2.67, 38.06], [5.27, 0.76, 37.3], [4.61, 2.67, 35.81], [5.26, 0.76, 35.1], [6.58, 2.29, 34.28], [5.28, 0.72, 32.92], [6.57, 2.27, 32.13], [4.61, 2.66, 31.4], [2.63, 3.05, 50.82], [3.95, 4.57, 49.98], [1.97, 4.95, 49.21], [3.95, 4.57, 47.8], [1.97, 4.95, 47.03], [2.63, 3.05, 46.27], [1.97, 4.95, 44.8], [2.63, 3.05, 44.04], [3.95, 4.57, 43.27], [2.63, 3.05, 41.81], [3.95, 4.57, 41.05], [1.97, 4.95, 40.29], [3.95, 4.57, 38.83], [1.97, 4.95, 38.06], [2.63, 3.05, 37.3], [2.0, 4.95, 35.84], [2.63, 3.05, 35.1], [3.95, 4.57, 34.28], [2.58, 3.05, 32.92], [3.96, 4.56, 32.13], [2.18, 4.64, 31.01], [-2.64, 7.62, 50.82], [3.29, 1.14, 49.98], [1.31, 1.52, 49.21], [3.29, 1.14, 47.8], [1.31, 1.52, 47.03], [-2.65, 7.61, 46.27], [1.31, 1.52, 44.8], [-2.65, 7.62, 44.04], [3.29, 1.14, 43.27], [-2.65, 7.62, 41.81], [3.29, 1.14, 41.05], [1.31, 1.52, 40.29], [3.29, 1.14, 38.83], [1.31, 1.52, 38.06], [-2.65, 7.62, 37.3], [1.29, 1.53, 35.75], [-2.63, 7.61, 35.05], [3.29, 1.15, 34.28], [-2.56, 7.54, 32.81], [3.28, 1.16, 32.13], [1.35, 1.47, 31.31], [-0.01, 5.33, 50.82], [1.31, 6.85, 49.98], [-0.67, 7.23, 49.21], [1.31, 6.85, 47.8], [-0.67, 7.23, 47.03], [-0.01, 5.33, 46.27], [-0.67, 7.23, 44.8], [-0.01, 5.33, 44.04], [1.31, 6.85, 43.27], [-0.01, 5.33, 41.81], [1.31, 6.85, 41.05], [-0.67, 7.23, 40.29], [1.31, 6.85, 38.83], [-0.67, 7.23, 38.06], [-0.01, 5.33, 37.3], [-0.69, 7.26, 35.84], [-0.01, 5.33, 35.22], [1.22, 6.75, 34.25], [-0.01, 5.33, 32.35], [1.28, 6.96, 32.1], [-0.51, 7.56, 31.01], [-0.67, 1.91, 50.82], [0.65, 3.42, 49.98], [-1.33, 3.81, 49.21], [0.65, 3.43, 47.8], [-1.33, 3.81, 47.03], [-0.67, 1.9, 46.27], [-1.33, 3.81, 44.8], [-0.67, 1.9, 44.04], [0.65, 3.43, 43.27], [-0.67, 1.91, 41.81], [0.65, 3.43, 41.05], [-1.33, 3.81, 40.29], [0.65, 3.43, 38.83], [-1.33, 3.81, 38.06], [-0.67, 1.91, 37.3], [-1.34, 3.78, 35.85], [-0.68, 1.92, 35.05], [0.61, 3.56, 34.25], [-0.65, 2.02, 32.81], [0.76, 3.39, 32.1], [-1.7, 3.78, 31.01], [3.29, 6.47, 50.82], [4.61, 7.99, 49.98], [7.25, 0.38, 49.21], [9.22, 0.0, 47.8], [7.24, 0.38, 47.03], [3.29, 6.47, 46.27], [7.24, 0.38, 44.8], [3.29, 6.47, 44.04], [9.22, 0.0, 43.27], [3.29, 6.47, 41.81], [9.22, 0.0, 41.05], [7.24, 0.38, 40.29], [9.22, 0.0, 38.83], [7.24, 0.38, 38.06], [3.29, 6.47, 37.3], [7.25, 0.36, 35.75], [3.27, 6.46, 35.05], [9.22, 0.0, 34.18], [3.18, 6.43, 32.81], [4.61, 7.99, 32.08], [7.27, 0.44, 31.3], [5.93, 4.19, 50.82], [-1.99, 5.71, 49.98], [5.27, 6.09, 49.21], [-1.99, 5.71, 47.8], [5.26, 6.09, 47.03], [5.93, 4.19, 46.27], [5.27, 6.09, 44.8], [5.93, 4.19, 44.04], [-1.99, 5.71, 43.27], [5.93, 4.19, 41.81], [-1.99, 5.71, 41.05], [5.27, 6.09, 40.29], [-1.99, 5.71, 38.83], [5.27, 6.09, 38.06], [5.93, 4.19, 37.3], [5.28, 6.11, 35.75], [5.93, 4.19, 35.1], [-1.85, 5.68, 34.25], [5.96, 4.22, 32.92], [-2.07, 5.63, 32.1], [5.21, 6.08, 31.31]], "relaxed_positions_A": [[9.19, 0.01, 6.78], [4.62, 7.98, 9.72], [-2.29, 3.99, 9.32], [0.0, 7.96, 9.32], [2.29, 4.0, 9.32], [2.42, 1.38, 10.38], [-0.0, 5.32, 10.37], [6.81, 1.38, 10.38], [4.62, 5.19, 10.38], [2.31, 1.33, 13.23], [0.0, 5.33, 13.23], [6.92, 1.33, 13.23], [4.62, 5.33, 13.23], [4.62, 2.66, 14.17], [2.31, 6.66, 14.17], [0.0, 2.66, 14.17], [-2.31, 6.66, 14.17], [4.62, 2.66, 17.0], [2.31, 6.66, 17.0], [0.0, 2.66, 17.0], [-2.31, 6.66, 17.0], [-2.31, 4.0, 17.94], [-4.62, 7.99, 17.94], [2.31, 4.0, 17.94], [0.0, 7.99, 17.94], [-2.31, 4.0, 20.77], [-4.62, 7.99, 20.77], [2.31, 4.0, 20.77], [0.0, 7.99, 20.77], [0.0, 5.33, 21.71], [2.31, 1.33, 21.71], [4.62, 5.33, 21.71], [6.92, 1.33, 21.71], [-0.02, 5.35, 24.56], [2.31, 1.31, 24.53], [4.57, 5.33, 24.53], [6.95, 1.37, 24.53], [2.28, 6.71, 25.51], [4.61, 2.66, 25.47], [-2.36, 6.64, 25.51], [0.04, 2.67, 25.52], [2.58, 6.94, 28.35], [4.62, 2.64, 28.34], [-2.77, 6.81, 28.35], [0.1, 2.31, 28.36], [-2.07, 4.07, 28.54], [-0.13, 7.73, 28.55], [2.17, 4.2, 28.56], [5.27, 0.76, 50.89], [6.58, 2.28, 50.05], [4.61, 2.66, 49.28], [6.58, 2.28, 47.87], [4.6, 2.66, 47.1], [5.27, 0.76, 46.34], [4.61, 2.67, 44.87], [5.27, 0.76, 44.11], [6.58, 2.28, 43.34], [5.27, 0.76, 41.88], [6.58, 2.28, 41.12], [4.61, 2.67, 40.36], [6.58, 2.28, 38.9], [4.61, 2.67, 38.13], [5.27, 0.76, 37.37], [4.61, 2.67, 35.9], [5.26, 0.76, 35.14], [6.58, 2.28, 34.36], [5.27, 0.72, 32.96], [6.59, 2.28, 32.2], [4.61, 2.67, 31.46], [2.63, 3.05, 50.89], [3.95, 4.57, 50.05], [1.97, 4.95, 49.28], [3.95, 4.57, 47.87], [1.97, 4.95, 47.1], [2.63, 3.05, 46.34], [1.97, 4.95, 44.87], [2.63, 3.05, 44.11], [3.95, 4.57, 43.34], [2.63, 3.05, 41.88], [3.95, 4.57, 41.12], [1.97, 4.95, 40.36], [3.95, 4.57, 38.9], [1.97, 4.95, 38.13], [2.63, 3.05, 37.37], [1.98, 4.95, 35.91], [2.62, 3.05, 35.14], [3.95, 4.56, 34.36], [2.59, 3.06, 32.96], [3.95, 4.57, 32.2], [2.0, 4.89, 31.28], [-2.65, 7.61, 50.89], [3.29, 1.14, 50.05], [1.31, 1.52, 49.28], [3.29, 1.14, 47.87], [1.31, 1.52, 47.1], [-2.65, 7.61, 46.34], [1.31, 1.52, 44.87], [-2.65, 7.61, 44.11], [3.29, 1.14, 43.34], [-2.65, 7.61, 41.88], [3.29, 1.14, 41.12], [1.31, 1.52, 40.36], [3.29, 1.14, 38.9], [1.31, 1.52, 38.13], [-2.65, 7.61, 37.37], [1.3, 1.52, 35.89], [-2.64, 7.61, 35.12], [3.29, 1.15, 34.36], [-2.61, 7.59, 32.95], [3.28, 1.14, 32.2], [1.33, 1.49, 31.4], [-0.01, 5.33, 50.89], [1.31, 6.85, 50.05], [-0.67, 7.23, 49.28], [1.31, 6.85, 47.87], [-0.67, 7.23, 47.1], [-0.01, 5.33, 46.34], [-0.67, 7.23, 44.87], [-0.01, 5.33, 44.11], [1.31, 6.85, 43.34], [-0.01, 5.33, 41.88], [1.31, 6.85, 41.12], [-0.67, 7.23, 40.36], [1.31, 6.85, 38.9], [-0.67, 7.23, 38.13], [-0.01, 5.33, 37.37], [-0.68, 7.24, 35.91], [-0.01, 5.33, 35.14], [1.29, 6.83, 34.37], [-0.01, 5.33, 32.89], [1.31, 6.87, 32.16], [-0.63, 7.29, 31.29], [-0.67, 1.9, 50.89], [0.65, 3.42, 50.05], [-1.33, 3.81, 49.28], [0.65, 3.43, 47.87], [-1.33, 3.81, 47.1], [-0.67, 1.9, 46.34], [-1.33, 3.81, 44.87], [-0.67, 1.9, 44.11], [0.65, 3.43, 43.34], [-0.67, 1.9, 41.88], [0.65, 3.43, 41.12], [-1.33, 3.81, 40.36], [0.65, 3.43, 38.9], [-1.33, 3.81, 38.13], [-0.67, 1.9, 37.37], [-1.34, 3.8, 35.91], [-0.67, 1.91, 35.12], [0.64, 3.46, 34.37], [-0.66, 1.95, 32.95], [0.67, 3.42, 32.16], [-1.4, 3.82, 31.29], [3.29, 6.47, 50.89], [4.6, 7.99, 50.05], [7.25, 0.38, 49.28], [9.22, -0.0, 47.87], [7.24, 0.38, 47.1], [3.29, 6.47, 46.34], [7.24, 0.38, 44.87], [3.29, 6.47, 44.11], [9.22, 0.0, 43.34], [3.29, 6.47, 41.88], [9.22, 0.0, 41.12], [7.24, 0.38, 40.36], [9.22, 0.0, 38.9], [7.24, 0.38, 38.13], [3.29, 6.47, 37.37], [7.25, 0.38, 35.89], [3.28, 6.47, 35.12], [9.22, 0.0, 34.32], [3.24, 6.46, 32.95], [4.61, 8.0, 32.16], [7.26, 0.41, 31.4], [5.93, 4.19, 50.89], [-1.99, 5.71, 50.05], [5.27, 6.09, 49.28], [-1.99, 5.71, 47.87], [5.26, 6.09, 47.1], [5.93, 4.19, 46.34], [5.27, 6.09, 44.87], [5.92, 4.19, 44.11], [-1.99, 5.71, 43.34], [5.92, 4.19, 41.88], [-1.99, 5.71, 41.12], [5.27, 6.09, 40.36], [-1.99, 5.71, 38.9], [5.27, 6.09, 38.13], [5.92, 4.19, 37.37], [5.27, 6.1, 35.89], [5.93, 4.19, 35.14], [-1.96, 5.7, 34.37], [5.95, 4.22, 32.97], [-2.0, 5.7, 32.17], [5.23, 6.09, 31.4]], "largest_force_eV_per_A": 0.063}, "notes_on_the_results": {"warnings": ["The slab of InSb carries a field, by which its levels are put 0.30 eV lower at the interface than in its middle. The values are less sure for that.", "Alone, the slab of InSb has states deep in its gap, as a face that isn't fully reconstructed does. Its bare levels, the dipole and the work may therefore be far from a real surface's, and so may the line-up where the crystals hardly bond.", "Spin–orbit coupling may close or invert InSb's gap, so its edges may be out by a few tenths of an eV.", "The joined cell has next to no gap in r²SCAN, so the offsets depend on how the states there are filled.", "The comparison with measurements had no search of the whole zone, and took every spin–orbit shift from r²SCAN, so it doesn't test how the edges of InSb are found here."], "why_null": "Values of bare_ionisation_energy_eV and bare_electron_affinity_eV that aren't known to be sound are left out."}, "run_times": ["structure search with the learned potential PET-MAD and D3 (195 atoms): 399 s on 16 vCPUs (Intel Xeon).", "r²SCAN+rVV10 potentials and edges of a bulk crystal in our DFT code, 2 runs (2 to 3 atoms): 5 to 7 s each on 16 vCPUs (AMD EPYC, Intel Xeon).", "HSE06 band edges of a bulk crystal in our DFT code, 2 runs (2 to 3 atoms): 6 to 8 s each on 16 vCPUs (AMD EPYC, Intel Xeon).", "r²SCAN+rVV10 relaxation of a slab in our DFT code, 7 runs (48 to 195 atoms): 44 to 2,655 s each on 16 vCPUs (AMD EPYC, Intel Xeon).", "r²SCAN+rVV10 single point of a slab in our DFT code, 2 runs (195 atoms): 290 to 572 s each on 60 vCPUs (AMD EPYC, Intel Xeon).", "r²SCAN+rVV10 single point of a slab in our DFT code, 3 runs (48 to 147 atoms): 52 to 342 s each on 16 vCPUs (AMD EPYC, Intel Xeon).", "HSE06 band edges of InSb, at listed points and over the zone, in our DFT code (2 atoms): 8 s on 16 vCPUs (AMD EPYC).", "HSE06 band edges of InSb over the zone, without and with spin–orbit coupling, each started from r²SCAN, in our DFT code (2 atoms): 74 s on 16 vCPUs (Intel Xeon).", "HSE06 band edges of HfO₂, at listed points and over the zone, in our DFT code (3 atoms): 7 s on 16 vCPUs (Intel Xeon)."]}